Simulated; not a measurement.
{"formula": "Y11Pd4Zn9", "space_group": "Cmmm", "property": "plasma frequency and Fermi velocity", "method": {"name": "r²SCAN", "program": "The DFT code and BoltzTraP2 26.3.1", "known_error": "In our tests on 28 metals, its plasma frequencies missed the measured ones by 13% in the median and were mostly too high, most of all in the magnets Fe and FeSn, at 1.7 and 2.6 times the measured."}, "notes": ["BoltzTraP2 interpolated the bands from 1274 irreducible k-points. The sums over the Fermi surface are at 300 K, without spin–orbit coupling. The plasma frequency is Drude's, unscreened. All electrons are taken to have one mean free path λ, which isn't calculated. Correlations that make electrons heavier are left out."], "structure": {"cell": {"a": 13.925, "b": 20.834, "c": 3.627}, "sites": [["Y", "2a", 0, 0, 0], ["Y", "4g", 0.2739, 0, 0], ["Y", "4i", 0, 0.1699, 0], ["Y", "4i", 0, 0.3611, 0], ["Y", "8p", 0.2423, 0.1706, 0], ["Pd", "8q", 0.147, 0.4064, 0.5], ["Zn", "2c", 0.5, 0, 0.5], ["Zn", "8q", 0.1068, 0.2627, 0.5], ["Zn", "8q", 0.1323, 0.0779, 0.5]], "relaxed_in": "r²SCAN", "starting_structure": "a guess, made by putting other elements into a known structure and scaling its cell"}, "values": {"plasma_frequency_eV": 2.84, "rms_fermi_velocity_1e5_m_per_s": 3.14, "resistivity_times_mean_free_path_1e-16_ohm_m2": 21.1, "lowest_plasma_frequency_eV": 2.12, "highest_plasma_frequency_eV": 3.66, "resistivity_times_mean_free_path_along_best_axis_1e-16_ohm_m2": 14.3, "resistivity_times_mean_free_path_along_worst_axis_1e-16_ohm_m2": 32.9}, "ground_state": {"method": "r²SCAN", "program": "dft", "energy_above_hull_meV_per_atom": 36, "magnetic_order": "none"}, "notes_on_the_results": {"notes": ["The plasma frequency is 3.66 eV along c, 2.49 along b and 2.12 along a, with a root mean square of 2.84. On their own k-mesh, these sums have 0.68 states per eV and atom at the Fermi level.", "The resistivity times λ is 14.3 × 10⁻¹⁶ Ω m² along c, 24.1 along b and 32.9 along a, with a harmonic mean of 21.1."]}, "run_times": {"this_property": ["r²SCAN single point with band energies, 10 runs (24 atoms, 108 k-points): from 46 s (bands at 36 k-points) to 2.9 min (bands at 320 k-points) on 16 vCPUs (Intel Xeon), summing to 20 min.", "BoltzTraP2, band interpolation and Boltzmann transport, 5 runs (24 atoms): from 4 s (16 bands, 80 irreducible k-points) to 16 s (16 bands, 1,274 irreducible k-points) on 4 vCPUs (AMD EPYC), summing to 37 s.", "Together these used 5.3 vCPU-hours."]}}